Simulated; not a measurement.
{"property": "cleavage with guests", "host": "Rh", "host_structure": "fcc", "plane": "(1 1 1)", "guest": "W on Rh sites", "coverage": "4.0 per nm², which is 1 in 4 of the plane's own cells", "series": ["The cleavage of fcc Rh on (1 1 1), with guests on Rh sites, 1 in 4 cells", "The cleavage of fcc Rh on (1 1 1), with W on Rh sites"], "definition": "The guests lie in an ordered sheet at the cut. The work of separation is the energy to part the crystal at a cut, per unit area, and so is the sum of the two new faces' energies. The rigid one moves the two sides apart with no atom relaxed, and the traction is its slope with the opening. The relaxed work's change for each guest is the guest's energy on the new face less that in the crystal, which is the segregation energy in Rice and Wang's theory of embrittlement. A negative one weakens the crystal. The number of guests is fixed, as in a fast fracture, and every cell is neutral. The relaxed work takes them from their lowest form in the crystal to their lowest on a face, and the rigid one parts the crystal as it has relaxed around them. The rigid values are those of one cut. The cut one layer further along, or one that leaves the guests on the other half, can be weaker. Other defects of the same atoms in the crystal, such as an interstitial guest beside a vacancy, weren't searched, and may be lower. The z axis is the plane's normal, so a slab's upper face is (1 1 1).", "method": "r²SCAN in VASP 6.6.1 (a patched build), on 28 sites that are 15.4 Å thick, in a cell of 5.37 × 5.37 Å at 60°, with about 12.5 Å of vacuum once they're apart. The learned potential PET-MAD ranked the plane's cuts, of which r²SCAN's lowest was taken, and searched the clean faces for a reconstruction in this cell. It then relaxed the guest from the faces' outermost Rh sites, and from each sort of Rh site in the crystal, in 22 relaxations. r²SCAN relaxed the lowest forms, and every value and structure here is DFT's. In the crystal the plane's lattice and the cell's lean were held, and its height relaxed on the coarser mesh, so the traction at no opening isn't quite zero. Moments were tried with the guest in the crystal and on a face. In the guest's relaxations, the host's own atoms were given moments only on a face whose clean form has some. Proposed forms in which a layer peels off, or a whole dense plane of a clean face slides onto other sites, were left out, since in a metastable crystal they begin another phase. The slab's middle, with 4 of its atoms, was held as in the crystal. The rest was relaxed on 25 k-points, and the energy is on 75 k-points, with Methfessel–Paxton smearing of 0.16 eV and, where its faces differ, a dipole correction. A relaxation had that only if the slab has a gap and its two vacuum levels differ by over 1 eV. The closed cell has the same points in the plane, and its cut was opened by lengthening its third vector, with fewer points along that as it opens, which can move the curve's tail by up to 3% of the work. All values are from plane waves to 600 eV and the PAW datasets Rh_sv_GW and W_sv_GW. Stresses were corrected for the basis's Pulay stress. Moments, parallel on each face, were tried on any d elements among the atoms that lose bonds. A magnetic state is given if it's over 4 meV lower, so where moments are just setting in, a traction can be too high by a few per cent of the peak. PBEsol, RPBE and r²SCAN+rVV10 repeated the key energies, and the traction at r²SCAN's peak, as single points on its structures, strained to their own lattices, but for r²SCAN+rVV10, which is on r²SCAN's. The other functionals had the starting moments of r²SCAN's magnetic states, and tried no others. Bader's charges are from critic2. Neighbours are listed out to 3.28 Å, or to 1.22 times the nearest one's distance if that is more, and gaps are those on the k-mesh. There is no spin–orbit coupling, zero-point motion or temperature.", "known_errors": "On the cases calculated so far, the main method missed its check against published measurements, most of them taken from abstracts or at second hand: against solutes' measured enthalpies of segregation to elements' surfaces, the sign was right in 63 of 69. The size was off by 85% (0.33 eV) at the median of 30, and typically 1.7 times the measured one, and the order was right in 87% of the pairs whose measurements differ by over 30%. In a few tests, a finer k-mesh, a thicker slab or single points in a second code, our DFT code, moved a guest's change in the relaxed work by about 0.01 eV, or under 1% of its cell's work. A harder search of 9 random cases moved none by over 0.01 eV. Those forms are included, but a face, or a guest on a site, may have a lower one too. The changes in the rigid work and the traction depend far more on the guest's form, and on how it lies to the cut: with N in AlN, two equally low forms give the first as 0.0 and −1.0 eV. ", "doubts": ["Some of these results are doubtful; see the notes after them."], "change_in_the_relaxed_work_eV_per_guest": {"r2SCAN": 0.59, "PBEsol": 0.54, "RPBE": 0.62, "r2SCAN+rVV10": 0.59}, "agreement_on_that_change": "The methods agree on the sign. They span 0.08 eV, or 14% of their mean size.", "change_in_the_relaxed_work_percent": {"r2SCAN": 8.4, "PBEsol": 7.1, "RPBE": 10.6, "r2SCAN+rVV10": 7.1}, "change_in_the_rigid_work_eV_per_guest": {"r2SCAN": 0.77, "PBEsol": 0.69, "RPBE": 0.81, "r2SCAN+rVV10": 0.77}, "change_in_the_peak_traction_percent": {"r2SCAN": 8.6, "PBEsol": 5.6, "RPBE": 9.7, "r2SCAN+rVV10": 7.8}, "agreement_on_the_traction's_change": "The methods agree on the sign. They span 4.1 percentage points, or 52% of their mean size.", "relaxed_work_of_separation_J_per_m2": {"with_guests": {"r2SCAN": 4.92, "PBEsol": 5.25, "RPBE": 4.04, "r2SCAN+rVV10": 5.7}, "clean": {"r2SCAN": 4.54, "PBEsol": 4.91, "RPBE": 3.65, "r2SCAN+rVV10": 5.32}}, "peak_traction_GPa": {"with_guests": {"r2SCAN": 37.5, "PBEsol": 40.0, "RPBE": 32.7, "r2SCAN+rVV10": 40.0}, "clean": {"r2SCAN": 34.5, "PBEsol": 37.8, "RPBE": 29.8, "r2SCAN+rVV10": 37.1}}, "cut": {"bonds_broken_in_the_cell": "12 Rh–Rh of 2.69 Å", "outermost_atoms": "4 Rh on both faces", "gap_between_its_atomic_planes_ang": 2.19}, "perfect_crystal_r2SCAN": {"space_group": "Fm-3m (225)", "conventional_cell_to_which_the_indices_refer": {"a_ang": 3.8}, "atoms": [{"element": "Rh", "neighbours_ang": "12 Rh at 2.687", "bader_charge_e": 0.0}]}, "guest_in_the_crystal_r2SCAN": {"distance_from_the_cut's_middle_ang": 1.09, "neighbours_ang": "6 Rh at 2.671, 6 Rh at 2.687", "bader_charge_e": 1.14, "expansion_along_the_normal_on_the_coarser_mesh_ang": 0.06, "that_on_the_finer_mesh_estimated_from_its_remaining_stress_ang": 0.03, "starts_on_the_coarser_mesh": [{"start": "one of the search's", "ended": "as the one given"}], "structure": {"cell_ang": [[5.374, 0.0, 0.0], [2.687, 4.654, 0.0], [-2.687, -1.551, 15.418]], "atoms_ang": ["Rh 1.344 0.776 1.112", "Rh 2.687 1.551 3.301", "Rh 4.031 2.327 5.510", "Rh 5.373 3.102 7.705", "Rh 6.718 3.879 9.860", "Rh 8.068 4.658 12.137", "Rh 2.694 3.099 1.079", "Rh 4.031 3.879 3.301", "Rh 5.373 4.655 5.511", "Rh 6.718 5.431 7.705", "Rh 8.061 6.206 9.915", "Rh 9.405 6.973 12.137", "Rh 10.749 7.757 14.317", "Rh 4.031 0.784 1.079", "Rh 5.375 1.551 3.301", "Rh 6.718 2.326 5.511", "Rh 8.063 3.102 7.705", "Rh 9.405 3.878 9.915", "Rh 10.742 4.658 12.137", "Rh 12.092 5.430 14.317", "Rh 5.367 3.099 1.079", "Rh 6.718 3.879 3.356", "Rh 8.063 4.655 5.511", "Rh 9.405 5.430 7.706", "Rh 10.749 6.206 9.915", "Rh 12.092 6.981 12.104", "Rh 13.436 7.757 14.317", "W 9.405 5.430 14.317"]}}, "guest_on_a_face_r2SCAN": {"face": "upper", "height_over_the_host's_outermost_atom_ang": -0.12, "neighbours_ang": "3 Rh at 2.558, 3 Rh at 2.675, 3 Rh at 2.705", "bader_charge_e": 0.97, "work_function_eV": {"upper_face": 5.19, "lower_face": 5.14}, "starts_on_the_coarser_mesh": [{"start": "one of the search's", "ended": "as the one given"}], "structure": {"cell_ang": [[5.374, 0.0, 0.0], [2.687, 4.654, 0.0], [0.0, 0.0, 25.7]], "atoms_ang": ["Rh 1.344 0.775 6.288", "Rh 2.688 1.551 8.441", "Rh 4.031 2.327 10.623", "Rh 5.374 3.102 12.832", "Rh 6.718 3.878 14.974", "Rh 8.067 4.658 17.261", "Rh 2.685 3.104 6.297", "Rh 4.031 3.878 8.441", "Rh 5.375 4.654 10.617", "Rh 6.718 5.430 12.832", "Rh 8.061 6.206 15.052", "Rh 9.407 6.974 17.261", "Rh 10.774 7.760 19.421", "Rh 4.031 0.773 6.297", "Rh 5.374 1.551 8.441", "Rh 6.718 2.327 10.617", "Rh 8.062 3.102 12.832", "Rh 9.405 3.877 15.052", "Rh 10.742 4.656 17.261", "Rh 12.077 5.450 19.421", "Rh 5.377 3.104 6.297", "Rh 6.718 3.878 8.444", "Rh 8.061 4.654 10.617", "Rh 9.405 5.430 12.832", "Rh 10.750 6.206 15.052", "Rh 12.092 6.981 17.243", "Rh 13.426 7.734 19.421", "W 9.405 5.430 19.299"]}}, "clean_slab_r2SCAN": {"work_function_eV": 5.12, "largest_move_from_the_crystal's_sites_ang": 0.05}, "rigid_opening_with_guests_r2SCAN": {"columns": ["opening_ang", "energy_J_per_m2", "traction_GPa", "largest_moment_muB"], "rows": ["0 | 0.0 | 0.59 | –", "0.25 | 0.478 | 31.6 | –", "0.45 | 1.189 | 37.5 | –", "0.65 | 1.929 | 35.8 | –", "0.9 | 2.753 | 29.9 | –", "1.4 | 3.908 | 16.9 | 0.45", "2.2 | 4.728 | 5.48 | 0.5", "apart | 5.089 | – | 0.45"]}, "rigid_opening_clean_r2SCAN": {"columns": ["opening_ang", "energy_J_per_m2", "traction_GPa"], "rows": ["0 | 0.0 | 0.17", "0.25 | 0.437 | 29.2", "0.45 | 1.093 | 34.5", "0.65 | 1.77 | 32.6", "0.9 | 2.513 | 26.8", "1.4 | 3.545 | 15.1", "2.2 | 4.276 | 4.88", "apart | 4.594 | –"]}, "notes_on_the_results": {"doubts": ["From either of two starts, a single point for PBEsol's value kept under half the moments of the state that it repeats, so it may be another magnetic state's.", "From either of two starts, a single point for RPBE's value kept under half the moments of the state that it repeats, so it may be another magnetic state's.", "r²SCAN gave the host's atoms at the faces moments of up to 0.45 μB, though the crystal isn't a magnet. It tends to overstate metals' magnetism."]}, "run_times": ["r²SCAN relaxation of the crystal, in VASP (1 atoms): 168 s on 16 vCPUs (AMD EPYC).", "a search of cuts and their faces on the learned potential PET-MAD (7 atoms): 60 s on 16 vCPUs (Intel Xeon).", "r²SCAN relaxation of a slab, in VASP (7 atoms): 399 s on 16 vCPUs (AMD EPYC).", "r²SCAN trial of moments, in VASP (7 atoms): 632 s on 16 vCPUs (AMD EPYC).", "r²SCAN relaxation of a slab, from a shake, in VASP (7 atoms): 745 s on 16 vCPUs (AMD EPYC).", "a search of faces in a wider cell on the learned potential PET-MAD (28 atoms): 215 s on 16 vCPUs (AMD EPYC).", "r²SCAN relaxation of a slab, in VASP, 2 runs (28 atoms): 482 to 2,607 s each on 32 vCPUs (AMD EPYC).", "r²SCAN trial of moments, in VASP, 3 runs (28 atoms): 1,150 to 2,068 s each on 32 vCPUs (AMD EPYC, Intel Xeon).", "r²SCAN relaxation of a slab, from a shake, in VASP (28 atoms): 6,677 s on 32 vCPUs (AMD EPYC).", "a search of a guest's sites on the learned potential PET-MAD (28 atoms): 82 s on 16 vCPUs (AMD EPYC).", "r²SCAN single point of the closed cell, in VASP, 3 runs (28 atoms): 384 to 967 s each on 32 vCPUs (AMD EPYC, Intel Xeon).", "r²SCAN single point of a slab, in VASP, 4 runs (28 atoms): 1,616 to 2,966 s each on 32 vCPUs (AMD EPYC, Intel Xeon).", "r²SCAN single point of a partly opened cut, in VASP, 12 runs (28 atoms): 842 to 4,968 s each on 32 vCPUs (AMD EPYC, Intel Xeon).", "PBEsol relaxation of the crystal, in VASP (1 atoms): 27 s on 16 vCPUs (AMD EPYC).", "PBEsol single point of the closed cell, in VASP, 2 runs (28 atoms): 410 to 501 s each on 32 vCPUs (AMD EPYC).", "PBEsol single point of a slab, in VASP, 5 runs (28 atoms): 475 to 2,606 s each on 32 vCPUs (AMD EPYC).", "PBEsol single point of a partly opened cut, in VASP, 2 runs (28 atoms): 564 to 623 s each on 32 vCPUs (AMD EPYC).", "RPBE relaxation of the crystal, in VASP (1 atoms): 35 s on 16 vCPUs (AMD EPYC).", "RPBE single point of the closed cell, in VASP, 2 runs (28 atoms): 401 to 1,067 s each on 32 vCPUs (AMD EPYC).", "RPBE single point of a slab, in VASP, 5 runs (28 atoms): 646 to 5,455 s each on 32 vCPUs (AMD EPYC, Intel Xeon).", "RPBE single point of a partly opened cut, in VASP, 2 runs (28 atoms): 758 to 1,170 s each on 32 vCPUs (AMD EPYC).", "r²SCAN+rVV10 single point of the closed cell, in VASP, 2 runs (28 atoms): 573 to 818 s each on 32 vCPUs (AMD EPYC).", "r²SCAN+rVV10 single point of a slab, in VASP, 4 runs (28 atoms): 882 to 3,134 s each on 32 vCPUs (AMD EPYC, Intel Xeon).", "r²SCAN+rVV10 single point of a partly opened cut, in VASP, 2 runs (28 atoms): 1,178 to 1,876 s each on 32 vCPUs (AMD EPYC, Intel Xeon).", "r²SCAN relaxation of the crystal with its guest, in VASP (28 atoms): 1,109 s on 32 vCPUs (AMD EPYC)."]}